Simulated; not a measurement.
{"material": "Pm-3m TaIr₃(100) on Cm B₄C(010)", "family": "metals on semiconductors and insulators", "design": {"substrate": "B4C", "film": "TaIr3", "fit": 1}, "method": "One abrupt interface between two stoichiometric slabs in vacuum, at 0 K, with the film strained to the substrate. Indices are on the axes of each space group's standard setting. Each crystal was relaxed beforehand in r²SCAN+rVV10 in VASP. The learned potential PET-MAD ranked its faces and endings, and with D3 chose the arrangement, and but for magnetic metals and some other magnets set the film's thinning and inner displacements and each slab's far face, which DFT holds as they are. r²SCAN+rVV10 in our DFT code (PAW, 480 eV, dipole correction) relaxed up to 6 Å on each side of the interface, and the same atoms of each slab alone, for up to three pairs of endings. The values are those of the pair with the highest work of separation less the cost of its two cuts, which is the potential's less what the bare slabs gain in DFT. That pair's bare substrate is then looked up in a table, made once beforehand, of the slabs that this library's calculations relaxed for the same cut of that face. The lowest in the same cell and on the same k-mesh is taken, unless one on another mesh, or in a smaller cell that tiles this one, is clearly lower. Any with more paired anions is passed over. The table's slab is run as it stands, in this cell and on this k-mesh, and here it's 0.26 J/m² lower than the search's own. So the work of separation, the substrate's bare levels and the dipole are that slab's. The bare film is the search's own, and may not be its lowest. The field that carries the joined cell's band edges to the interface is still fitted with the search's own slab. Band edges are those of the unstrained bulk crystals in HSE06, plus any spin–orbit shift, lined up by the atoms' potentials in each slab's middle, and followed to the interface along any field there.", "check_against_measurements": {"summary": "The barriers were compared with published measurements on 249 pairs, whatever face was measured and with a pair's two barriers related by its measured gap, and were 0.45 eV off for electrons and 0.53 for holes (root mean square), with the largest misses on wide gaps. Their differences between two substrates under one metal beat predicting none, though for electrons only narrowly without the gaps of over 5 eV, but those between two metals on one substrate didn't: they were 0.44 eV off against 0.38, though 70% of those measured at 0.2 eV or more had the right sign. The works were compared with those of 62 pairs, mostly from liquid drops on ceramics or glass and then raised by 28% (the median by which the solid metals' calculated surface energies exceed their liquids' measured surface tensions), and were 0.76 J/m² too high on average, most of all on nitrides, SiC and diamond, and their differences were worse than predicting none (1.04 against 0.54 J/m²). The dipole is unchecked. Where two metals' barriers were calculated to differ by 0.65 eV or more, the measured difference was typically a third of that, so a ranking of metals is the calculation's, and may not hold in real contacts. The 25 electron barriers that were calculated at 0.6 eV or less, with 1.5 eV or more for holes, were 0.5 eV too low on average. About a fifth of the library was added after this comparison: most of its magnets, ordered alloys and semimetals, every crystal of over 24 atoms, and those with Pr, Nd or a noble gas. Eleven electron barriers with those metals, seven of them Cr's, were then 0.77 eV off, or 0.43 without Cr on BN, which was 2.2 eV too low. Three more were stopped unfinished.", "properties": {"electron barrier": {"bar": "missed, with an error in a change of substrate of 0.63 eV, against a bar of 0.40 and 1.31 for predicting no change", "least_change_taken_as_resolved": "0.65 eV"}, "hole barrier": {"bar": "missed, with an error in a change of substrate of 0.80 eV, against a bar of 0.40 and 1.71 for predicting no change", "least_change_taken_as_resolved": "0.8 eV"}}, "failed": {"a barrier's change between two metals on one substrate": "an error of 0.44 eV, against a bar of 0.40 and 0.38 for predicting no change", "work of separation": "an error in a change of 1.04 J/m², against a bar of 0.45 and 0.54 for predicting no change"}}, "known_limit": "Against measurements of liquid metals on crystals with a gap, this method's works of separation did worse than predicting no change. They are those of ideal, clean faces, and can be many times the measured ones, above all on diamond, SiC and nitrides.", "warnings": ["B₄C is a small ordered cell, which stands for a crystal whose mixed atoms are usually disordered. Its gap and band edges may differ from a random one's by a few tenths of an eV.", "Real boron carbide's gap is much narrower than any ordered cell's.", "Nothing tests how far the two crystals would react in time, or whether this interface could be grown. Other faces, endings or oxygen contents can give very different values."], "caution": "Some of these results are doubtful; see the notes after them.", "substrate": {"formula": "B4C", "space_group": "Cm", "lattice_lengths_A": [8.747, 5.592, 5.041], "face": "(010)", "cells_in_the_ending": 1, "outer_planes_before_relaxing": "B₂, B₂ at 0.5 Å, B₄C₃ at 1.4 Å, B₂ at 2.3 Å", "on_the_relaxed_bare_face": "each element's outermost atom lies at a depth of 0.0 Å for B and 1.7 Å for C", "hse06_gap_eV": 3.78, "r2scan_rvv10_gap_without_spin_orbit_coupling_eV": 3.19, "spin_orbit_coupling_included": false, "bare_ionisation_energy_eV": 6.68, "bare_electron_affinity_eV": 2.9}, "film": {"formula": "TaIr3", "space_group": "Pm-3m", "lattice_lengths_A": [3.886, 3.886, 3.886], "face": "(100)", "cells_in_the_ending": 1, "outer_planes_before_relaxing": "TaIr, Ir₂ at 1.9 Å", "on_the_relaxed_bare_face": "each element's outermost atom lies at a depth of 0.0 Å for Ta and 0.0 Å for Ir", "note": "The lattice lengths are the unstrained crystal's, and the bare levels the strained film's.", "bare_work_function_eV": 5.19}, "fit": "8 cells of TaIr₃(100) on 3 of B₄C(010), with [012] along [100], in 115.9 Å² and 366 atoms; the film is strained by +0.9% and −4.8% in the plane and +1.5% along its normal", "values": {"electron_barrier_eV": 2.06, "hole_barrier_eV": 1.72, "work_of_separation_J_per_m2": 4.36, "shortest_distance_across_A": 1.96, "interface_dipole_eV": 0.23}, "standard_errors": {"electron_barrier_eV": 0.21, "hole_barrier_eV": 0.21, "work_of_separation_J_per_m2": 0.34, "shortest_distance_across_A": 0.04, "interface_dipole_eV": 0.07}, "definitions": {"electron_barrier_eV": "The substrate's conduction edge less the Fermi level.", "hole_barrier_eV": "The Fermi level less the substrate's valence edge.", "work_of_separation_J_per_m2": "The energy to part the interface into two relaxed slabs, with the film still strained.", "shortest_distance_across_A": "The shortest distance between an atom of the substrate and one of the film.", "interface_dipole_eV": "How far joining raises the film's levels against the substrate's, from where a common vacuum level puts them.", "standard_errors": "Rough allowances for tied endings or joined cells, a field in a slab, charge in r²SCAN's bands or a semimetal's gap on the k-mesh. They aren't statistical, and leave out the method's own error."}, "search": ["the learned potential PET-MAD, with D3's dispersion, relaxed 32 placings of 4 pairs of endings, and has a work of separation of 4.52 J/m² for this one, against its own bare slabs", "B₄C ends, before relaxing and in one cell of its face, in B₂, B₂ at 0.5 Å, B₄C₃ at 1.4 Å, B₂ at 2.3 Å", "TaIr₃ ends, before relaxing and in one cell of its face, in TaIr, Ir₂ at 1.9 Å"], "other_endings": ["with B₄C ending in B, B₂ at 0.5 Å, B at 1.0 Å, B₄C₃ at 1.9 Å (the cut goes through a plane of B₂, and leaves it partly filled, with B) and TaIr₃ ending in Ir₂, TaIr at 1.9 Å, the search's own cells rank 0.41 J/m² behind in the same DFT, and that pair was taken no further", "with B₄C ending in B, B₂ at 0.5 Å, B at 1.0 Å, B₄C₃ at 1.9 Å (the cut goes through a plane of B₂, and leaves it partly filled, with B), the search's own cells rank 0.61 J/m² behind in the same DFT, and that pair was taken no further", "another pair of endings ties with the first, in this ranking or in the potential's alone, so its values could have come first"], "bonding": "shortest distance across 1.96 Å (Ir–B, the film's atom first); contacts within 1.17 times their covalent radii and 0.7 Å of both atoms' shortest: Ir–B 14.7 per nm² at 1.96–2.63 Å, Ta–C 1.7 per nm² at 2.10–2.13 Å, Ta–B 19.0 per nm² at 2.20–2.75 Å, Ir–C 1.7 per nm² at 2.46–2.52 Å", "structure": {"cell_A": [[-4.211, 7.666, 0.0], [-10.913, -7.666, 0.0], [0.0, 0.0, 40.96]], "symbols": "B B B B B B B B C C C B B B B B B B B B B B B C C C B B B B B B B B B B B B C C C B B B B B B B B B B B B C C C B B B B B B B B B B B B C C C B B B B B B B B B B B B C C C B B B B B B B B B B B B C C C B B B B B B B B B B B B C C C B B B B B B B B B B B B C C C B B B B B B B B B B B B C C C B B B B B B B B B B B B C C C B B B B B B B B B B B B C C C B B B B B B B B B B B B C C C B B B B B B B B B B B B C C C B B B B B B B B B B B B C C C B B B B B B B B B B B B C C C B B B B B B B B B B B B C C C B B B B B B B B B B B B C C C B B B B Ir Ir Ta Ir Ir Ir Ta Ir Ir Ir Ta Ir Ir Ir Ta Ir Ir Ir Ta Ir Ir Ir Ta Ir Ir Ir Ta Ir Ir Ir Ta Ir Ir Ir Ta Ir Ir Ir Ta Ir Ir Ir Ta Ir Ir Ir Ta Ir Ir Ir Ta Ir Ir Ir Ta Ir Ir Ir Ta Ir Ir Ir Ta Ir Ir Ir Ta Ir Ir Ir Ta Ir Ir Ir Ta Ir Ir Ir Ta Ir Ir Ir Ta Ir Ir Ir Ta Ir Ir Ir Ta Ir Ir Ir Ta Ir", "substrate_atoms": 270, "positions_from_the_learned_potential_A": [[-7.08, 4.87, 6.58], [-5.67, 5.7, 6.57], [-5.67, 4.17, 7.11], [-2.86, -1.26, 7.12], [-7.19, 3.76, 7.88], [-4.58, 5.27, 7.89], [-1.31, -0.84, 7.87], [-6.78, 1.48, 7.64], [-3.81, -2.36, 7.91], [-5.77, 0.56, 8.0], [-7.81, 2.39, 7.99], [-2.9, -1.08, 8.83], [-5.62, 4.01, 8.83], [-5.0, 1.02, 9.24], [-8.55, 1.91, 9.25], [-5.61, 5.76, 9.32], [-7.12, 4.85, 9.33], [-8.56, 0.2, 9.79], [-5.0, 2.72, 9.8], [-10.92, -7.66, 10.69], [-7.54, 1.41, 10.69], [-8.51, 2.93, 10.69], [-4.7, -2.35, 10.74], [-5.9, 1.5, 10.7], [-7.83, 4.38, 10.69], [-4.94, 6.26, 10.69], [-5.01, 2.73, 11.59], [-8.55, 0.19, 11.6], [-7.11, 4.85, 12.05], [-5.61, 5.76, 12.06], [-8.55, 1.92, 12.11], [-5.0, 1.02, 12.13], [-5.62, 4.02, 12.58], [-2.91, -1.1, 12.59], [-7.15, 3.83, 13.49], [-4.61, 5.25, 13.49], [-1.37, -0.89, 13.49], [-6.82, 1.49, 13.49], [-3.79, -2.33, 13.49], [-5.73, 0.56, 13.49], [-7.89, 2.44, 13.49], [-2.91, -1.1, 14.39], [-5.62, 4.02, 14.4], [-5.0, 1.02, 14.85], [-8.55, 1.92, 14.86], [-5.61, 5.76, 14.91], [-7.11, 4.85, 14.92], [-8.55, 0.19, 15.37], [-5.01, 2.73, 15.38], [-4.21, 7.66, 16.28], [-7.55, 1.42, 16.28], [-8.51, 2.94, 16.28], [-4.72, -2.35, 16.28], [-5.9, 1.51, 16.28], [-7.84, 4.39, 16.28], [-4.95, 6.27, 16.28], [-5.01, 2.73, 17.18], [-8.55, 0.19, 17.19], [-7.11, 4.85, 17.64], [-5.61, 5.76, 17.66], [-8.55, 1.92, 17.7], [-5.0, 1.02, 17.72], [-5.62, 4.02, 18.17], [-2.91, -1.1, 18.18], [-7.14, 3.84, 19.07], [-4.61, 5.24, 19.09], [-1.37, -0.9, 19.08], [-6.8, 1.48, 19.03], [-3.79, -2.34, 19.09], [-5.71, 0.56, 19.09], [-7.88, 2.44, 19.03], [-2.91, -1.11, 19.97], [-5.62, 4.01, 20.01], [-5.04, 1.03, 20.49], [-8.6, 1.96, 20.36], [-5.6, 5.73, 20.51], [-7.11, 4.85, 20.52], [-8.59, 0.2, 20.88], [-4.98, 2.76, 21.05], [-4.19, 7.57, 21.77], [-7.63, 1.44, 21.71], [-8.6, 3.04, 21.77], [-4.33, -2.09, 22.55], [-6.03, 1.45, 21.85], [-7.93, 4.45, 21.76], [-4.76, 6.13, 21.73], [-4.49, 3.31, 22.91], [-8.54, 0.27, 22.67], [-8.53, 1.97, 23.13], [-6.02, 2.53, 23.06], [-12.95, -2.79, 6.58], [-11.55, -1.96, 6.57], [-11.55, -3.5, 7.11], [-12.94, -1.26, 7.12], [-2.15, 3.76, 7.88], [-10.45, -2.39, 7.89], [-11.4, -0.84, 7.87], [-1.74, 1.48, 7.64], [-2.98, 5.3, 7.91], [-0.73, 0.56, 8.0], [-2.77, 2.39, 7.99], [-12.98, -1.08, 8.83], [-11.49, -3.66, 8.83], [-10.87, -6.65, 9.24], [-3.51, 1.91, 9.25], [-11.48, -1.91, 9.32], [-12.99, -2.82, 9.33], [-3.52, 0.2, 9.79], [-10.88, -4.94, 9.8], [-10.09, 0.01, 10.69], [-2.5, 1.41, 10.69], [-3.47, 2.93, 10.69], [-3.87, 5.32, 10.74], [-0.86, 1.5, 10.7], [-2.79, 4.38, 10.69], [-10.81, -1.41, 10.69], [-10.88, -4.93, 11.59], [-3.51, 0.19, 11.6], [-12.98, -2.82, 12.05], [-11.48, -1.91, 12.06], [-3.51, 1.92, 12.11], [-10.87, -6.65, 12.13], [-11.49, -3.64, 12.58], [-12.99, -1.1, 12.59], [-2.11, 3.83, 13.49], [-10.49, -2.41, 13.49], [-11.45, -0.89, 13.49], [-1.78, 1.49, 13.49], [-2.96, 5.34, 13.49], [-0.69, 0.56, 13.49], [-2.85, 2.44, 13.49], [-12.99, -1.1, 14.39], [-11.49, -3.64, 14.4], [-10.87, -6.65, 14.85], [-3.51, 1.92, 14.86], [-11.48, -1.91, 14.91], [-12.98, -2.82, 14.92], [-3.51, 0.19, 15.37], [-10.88, -4.93, 15.38], [-10.08, -0.0, 16.28], [-2.51, 1.42, 16.28], [-3.47, 2.94, 16.28], [-3.89, 5.32, 16.28], [-0.86, 1.51, 16.28], [-2.8, 4.39, 16.28], [-10.82, -1.4, 16.28], [-10.88, -4.93, 17.18], [-3.51, 0.19, 17.19], [-12.98, -2.82, 17.64], [-11.48, -1.91, 17.66], [-3.51, 1.92, 17.7], [-10.87, -6.65, 17.72], [-11.49, -3.64, 18.17], [-12.99, -1.1, 18.18], [-2.12, 3.84, 19.08], [-10.47, -2.42, 19.1], [-11.44, -0.92, 19.08], [-1.77, 1.48, 19.01], [-2.97, 5.33, 19.1], [-0.7, 0.55, 19.05], [-2.85, 2.43, 19.07], [-12.96, -1.12, 19.95], [-11.51, -3.63, 19.97], [-10.87, -6.67, 20.37], [-3.5, 1.88, 20.41], [-11.48, -1.94, 20.53], [-12.98, -2.8, 20.54], [-3.56, 0.12, 20.97], [-10.87, -4.92, 20.92], [-10.11, -0.03, 21.78], [-2.46, 1.29, 21.78], [-3.28, 2.89, 21.76], [-4.01, 5.16, 22.64], [-0.84, 1.4, 21.77], [-2.69, 4.37, 21.89], [-10.75, -1.42, 21.82], [-10.93, -5.02, 22.62], [-3.48, 0.14, 22.76], [-3.31, 1.83, 23.15], [-10.86, -6.69, 23.21], [-7.91, -2.79, 6.58], [-6.5, -1.96, 6.57], [-6.5, -3.5, 7.11], [-7.9, -1.26, 7.12], [-8.02, -3.9, 7.88], [-5.41, -2.39, 7.89], [-6.35, -0.84, 7.87], [-11.82, 1.48, 7.64], [-8.85, -2.36, 7.91], [-10.82, 0.56, 8.0], [-8.64, -5.28, 7.99], [-7.94, -1.08, 8.83], [-6.45, -3.66, 8.83], [-10.04, 1.02, 9.24], [-9.38, -5.76, 9.25], [-6.44, -1.91, 9.32], [-7.95, -2.82, 9.33], [-13.6, 0.2, 9.79], [-10.05, 2.72, 9.8], [-5.05, 0.01, 10.69], [-12.58, 1.41, 10.69], [-9.34, -4.74, 10.69], [-9.74, -2.35, 10.74], [-10.94, 1.5, 10.7], [-8.66, -3.28, 10.69], [-5.77, -1.41, 10.69], [-10.05, 2.73, 11.59], [-13.59, 0.19, 11.6], [-7.94, -2.82, 12.05], [-6.44, -1.91, 12.06], [-9.38, -5.74, 12.11], [-10.04, 1.02, 12.13], [-6.45, -3.64, 12.58], [-7.95, -1.1, 12.59], [-7.98, -3.83, 13.49], [-5.44, -2.41, 13.49], [-6.41, -0.89, 13.49], [-11.86, 1.49, 13.49], [-8.83, -2.33, 13.49], [-10.78, 0.56, 13.49], [-8.72, -5.23, 13.49], [-7.95, -1.1, 14.39], [-6.45, -3.64, 14.4], [-10.04, 1.02, 14.85], [-9.38, -5.74, 14.86], [-6.44, -1.91, 14.91], [-7.94, -2.82, 14.92], [-13.59, 0.19, 15.37], [-10.05, 2.73, 15.38], [-5.04, -0.0, 16.28], [-12.59, 1.42, 16.28], [-9.34, -4.73, 16.28], [-9.76, -2.35, 16.28], [-10.94, 1.51, 16.28], [-8.67, -3.28, 16.28], [-5.78, -1.4, 16.28], [-10.05, 2.73, 17.18], [-13.59, 0.19, 17.19], [-7.94, -2.82, 17.64], [-6.44, -1.91, 17.66], [-9.38, -5.74, 17.7], [-10.04, 1.02, 17.72], [-6.45, -3.64, 18.17], [-7.95, -1.1, 18.18], [-7.99, -3.8, 19.09], [-5.43, -2.42, 19.12], [-6.39, -0.9, 19.12], [-11.86, 1.5, 18.97], [-8.83, -2.32, 19.09], [-10.8, 0.54, 19.02], [-8.71, -5.21, 19.07], [-7.93, -1.11, 19.99], [-6.48, -3.61, 19.98], [-10.08, 1.03, 20.35], [-9.38, -5.75, 20.4], [-6.41, -1.92, 20.62], [-7.95, -2.79, 20.56], [-13.59, 0.15, 20.9], [-10.1, 2.78, 20.88], [-5.11, 0.03, 21.95], [-12.59, 1.39, 21.78], [-9.33, -4.73, 21.83], [-9.78, -2.33, 22.41], [-10.97, 1.5, 21.71], [-8.67, -3.26, 21.88], [-5.65, -1.45, 21.97], [-10.13, 2.74, 22.64], [-13.63, 0.2, 22.71], [-9.31, -5.78, 23.24], [-10.17, 1.12, 23.1], [-1.62, 2.57, 34.39], [-3.4, 0.65, 34.38], [-1.52, 0.65, 32.54], [-3.52, 2.57, 32.51], [-1.62, 2.57, 30.52], [-3.41, 0.66, 30.52], [-1.51, 0.66, 28.53], [-3.52, 2.6, 28.56], [-1.62, 2.57, 26.66], [-3.49, 0.66, 26.6], [-1.66, 0.73, 24.73], [-3.51, 2.67, 24.92], [-5.4, 2.57, 34.39], [-7.19, 0.65, 34.38], [-5.3, 0.65, 32.54], [-7.3, 2.57, 32.51], [-5.4, 2.57, 30.52], [-7.19, 0.66, 30.52], [-5.3, 0.66, 28.61], [-7.31, 2.58, 28.57], [-5.44, 2.61, 26.62], [-7.12, 0.62, 26.6], [-5.22, 0.65, 24.31], [-7.29, 2.54, 24.75], [-5.62, 6.41, 34.39], [-7.4, 4.49, 34.38], [-5.51, 4.49, 32.54], [-3.3, -1.26, 32.51], [-5.62, 6.4, 30.52], [-7.4, 4.49, 30.52], [-5.51, 4.49, 28.56], [-3.31, -1.26, 28.52], [-5.63, 6.44, 26.45], [-7.42, 4.52, 26.52], [-5.49, 4.53, 24.51], [-3.31, -1.32, 24.39], [-8.97, -1.26, 34.39], [-10.75, -3.18, 34.38], [-8.86, -3.18, 32.54], [-10.86, -1.26, 32.51], [-8.97, -1.26, 30.52], [-10.76, -3.18, 30.52], [-8.86, -3.23, 28.57], [-10.86, -1.26, 28.56], [-8.95, -1.39, 26.59], [-10.75, -3.23, 26.7], [-8.4, -3.46, 23.94], [-10.63, -2.09, 24.37], [-9.18, 2.57, 34.39], [-10.97, 0.65, 34.38], [-9.08, 0.65, 32.54], [-11.08, 2.57, 32.51], [-9.19, 2.57, 30.52], [-10.97, 0.66, 30.52], [-9.04, 0.61, 28.56], [-11.06, 2.58, 28.57], [-9.18, 2.57, 26.61], [-10.98, 0.66, 26.7], [-9.07, 0.46, 24.91], [-11.04, 2.4, 24.68], [-5.19, -1.26, 34.39], [-6.97, -3.18, 34.38], [-5.08, -3.18, 32.54], [-7.08, -1.26, 32.51], [-5.19, -1.26, 30.52], [-6.97, -3.18, 30.52], [-5.08, -3.16, 28.56], [-7.05, -1.3, 28.52], [-5.2, -1.26, 26.39], [-6.94, -3.21, 26.47], [-5.08, -3.27, 24.59], [-7.16, -1.24, 24.47], [-12.75, -1.26, 34.39], [-3.62, 4.49, 34.38], [-12.65, -3.18, 32.54], [-3.73, 6.4, 32.51], [-12.75, -1.26, 30.52], [-3.62, 4.49, 30.52], [-12.64, -3.16, 28.58], [-3.75, 6.44, 28.54], [-12.72, -1.26, 26.54], [-3.67, 4.62, 26.57], [-12.92, -3.18, 23.86], [-14.49, -1.12, 24.51], [-8.75, -5.09, 34.39], [-10.54, -7.01, 34.38], [-12.86, 0.65, 32.54], [-10.65, -5.09, 32.51], [-8.76, -5.1, 30.52], [-10.54, -7.01, 30.52], [-12.88, 0.66, 28.56], [-10.65, -5.11, 28.6], [-8.75, -5.1, 26.61], [-10.56, -6.95, 26.53], [-12.04, -0.02, 24.36], [-10.71, -4.94, 24.68]], "relaxed_positions_A": [[-7.08, 4.87, 6.58], [-5.67, 5.7, 6.57], [-5.67, 4.17, 7.11], [-2.86, -1.26, 7.12], [-7.19, 3.76, 7.88], [-4.58, 5.27, 7.89], [-1.31, -0.84, 7.87], [-6.78, 1.48, 7.64], [-3.81, -2.36, 7.91], [-5.77, 0.56, 8.0], [-7.81, 2.39, 7.99], [-2.9, -1.08, 8.83], [-5.62, 4.01, 8.83], [-5.0, 1.02, 9.24], [-8.55, 1.91, 9.25], [-5.61, 5.76, 9.32], [-7.12, 4.85, 9.33], [-8.56, 0.2, 9.79], [-5.0, 2.72, 9.8], [-10.92, -7.66, 10.69], [-7.54, 1.41, 10.69], [-8.51, 2.93, 10.69], [-4.7, -2.35, 10.74], [-5.9, 1.5, 10.7], [-7.83, 4.38, 10.69], [-4.94, 6.26, 10.69], [-5.01, 2.73, 11.59], [-8.55, 0.19, 11.6], [-7.11, 4.85, 12.05], [-5.61, 5.76, 12.06], [-8.55, 1.92, 12.11], [-5.0, 1.02, 12.13], [-5.62, 4.02, 12.58], [-2.91, -1.1, 12.59], [-7.15, 3.83, 13.49], [-4.61, 5.25, 13.49], [-1.37, -0.89, 13.49], [-6.82, 1.49, 13.49], [-3.79, -2.33, 13.49], [-5.73, 0.56, 13.49], [-7.89, 2.44, 13.49], [-2.91, -1.1, 14.39], [-5.62, 4.02, 14.4], [-5.0, 1.02, 14.85], [-8.55, 1.92, 14.86], [-5.61, 5.76, 14.91], [-7.11, 4.85, 14.92], [-8.55, 0.19, 15.37], [-5.01, 2.73, 15.38], [-4.21, 7.66, 16.28], [-7.55, 1.42, 16.28], [-8.51, 2.94, 16.28], [-4.72, -2.35, 16.28], [-5.9, 1.51, 16.28], [-7.84, 4.39, 16.28], [-4.95, 6.27, 16.28], [-5.01, 2.73, 17.18], [-8.55, 0.19, 17.19], [-7.11, 4.85, 17.64], [-5.61, 5.76, 17.66], [-8.55, 1.92, 17.7], [-5.0, 1.02, 17.72], [-5.62, 4.02, 18.17], [-2.91, -1.1, 18.18], [-7.14, 3.83, 19.08], [-4.61, 5.24, 19.09], [-1.38, -0.9, 19.08], [-6.83, 1.49, 19.07], [-3.79, -2.32, 19.09], [-5.74, 0.57, 19.09], [-7.89, 2.45, 19.05], [-2.91, -1.11, 19.97], [-5.62, 4.01, 20.01], [-5.03, 1.02, 20.47], [-8.6, 1.96, 20.38], [-5.6, 5.73, 20.53], [-7.11, 4.85, 20.53], [-8.6, 0.19, 20.89], [-5.0, 2.74, 21.03], [-4.16, 7.58, 21.81], [-7.61, 1.45, 21.71], [-8.61, 3.05, 21.79], [-4.46, -2.06, 22.52], [-6.0, 1.5, 21.83], [-8.03, 4.5, 21.74], [-4.74, 6.13, 21.76], [-4.46, 3.37, 22.92], [-8.45, 0.21, 22.66], [-8.51, 1.95, 23.14], [-5.96, 2.53, 23.1], [-12.95, -2.79, 6.58], [-11.55, -1.96, 6.57], [-11.55, -3.5, 7.11], [-12.94, -1.26, 7.12], [-2.15, 3.76, 7.88], [-10.45, -2.39, 7.89], [-11.4, -0.84, 7.87], [-1.74, 1.48, 7.64], [-2.98, 5.3, 7.91], [-0.73, 0.56, 8.0], [-2.77, 2.39, 7.99], [-12.98, -1.08, 8.83], [-11.49, -3.66, 8.83], [-10.87, -6.65, 9.24], [-3.51, 1.91, 9.25], [-11.48, -1.91, 9.32], [-12.99, -2.82, 9.33], [-3.52, 0.2, 9.79], [-10.88, -4.94, 9.8], [-10.09, 0.01, 10.69], [-2.5, 1.41, 10.69], [-3.47, 2.93, 10.69], [-3.87, 5.32, 10.74], [-0.86, 1.5, 10.7], [-2.79, 4.38, 10.69], [-10.81, -1.41, 10.69], [-10.88, -4.93, 11.59], [-3.51, 0.19, 11.6], [-12.98, -2.82, 12.05], [-11.48, -1.91, 12.06], [-3.51, 1.92, 12.11], [-10.87, -6.65, 12.13], [-11.49, -3.64, 12.58], [-12.99, -1.1, 12.59], [-2.11, 3.83, 13.49], [-10.49, -2.41, 13.49], [-11.45, -0.89, 13.49], [-1.78, 1.49, 13.49], [-2.96, 5.34, 13.49], [-0.69, 0.56, 13.49], [-2.85, 2.44, 13.49], [-12.99, -1.1, 14.39], [-11.49, -3.64, 14.4], [-10.87, -6.65, 14.85], [-3.51, 1.92, 14.86], [-11.48, -1.91, 14.91], [-12.98, -2.82, 14.92], [-3.51, 0.19, 15.37], [-10.88, -4.93, 15.38], [-10.08, -0.0, 16.28], [-2.51, 1.42, 16.28], [-3.47, 2.94, 16.28], [-3.89, 5.32, 16.28], [-0.86, 1.51, 16.28], [-2.8, 4.39, 16.28], [-10.82, -1.4, 16.28], [-10.88, -4.93, 17.18], [-3.51, 0.19, 17.19], [-12.98, -2.82, 17.64], [-11.48, -1.91, 17.66], [-3.51, 1.92, 17.7], [-10.87, -6.65, 17.72], [-11.49, -3.64, 18.17], [-12.99, -1.1, 18.18], [-2.11, 3.84, 19.08], [-10.48, -2.41, 19.1], [-11.45, -0.91, 19.08], [-1.8, 1.47, 19.05], [-2.96, 5.33, 19.09], [-0.7, 0.55, 19.06], [-2.85, 2.43, 19.06], [-12.97, -1.11, 19.96], [-11.5, -3.64, 19.99], [-10.86, -6.67, 20.39], [-3.51, 1.9, 20.42], [-11.49, -1.92, 20.55], [-13.0, -2.79, 20.54], [-3.56, 0.13, 20.96], [-10.87, -4.94, 20.94], [-10.09, -0.05, 21.8], [-2.45, 1.31, 21.78], [-3.29, 2.89, 21.78], [-4.01, 5.18, 22.7], [-0.82, 1.39, 21.77], [-2.67, 4.37, 21.9], [-10.8, -1.42, 21.89], [-10.93, -5.04, 22.65], [-3.48, 0.12, 22.76], [-3.34, 1.8, 23.14], [-10.79, -6.74, 23.29], [-7.91, -2.79, 6.58], [-6.5, -1.96, 6.57], [-6.5, -3.5, 7.11], [-7.9, -1.26, 7.12], [-8.02, -3.9, 7.88], [-5.41, -2.39, 7.89], [-6.35, -0.84, 7.87], [-11.82, 1.48, 7.64], [-8.85, -2.36, 7.91], [-10.82, 0.56, 8.0], [-8.64, -5.28, 7.99], [-7.94, -1.08, 8.83], [-6.45, -3.66, 8.83], [-10.04, 1.02, 9.24], [-9.38, -5.76, 9.25], [-6.44, -1.91, 9.32], [-7.95, -2.82, 9.33], [-13.6, 0.2, 9.79], [-10.05, 2.72, 9.8], [-5.05, 0.01, 10.69], [-12.58, 1.41, 10.69], [-9.34, -4.74, 10.69], [-9.74, -2.35, 10.74], [-10.94, 1.5, 10.7], [-8.66, -3.28, 10.69], [-5.77, -1.41, 10.69], [-10.05, 2.73, 11.59], [-13.59, 0.19, 11.6], [-7.94, -2.82, 12.05], [-6.44, -1.91, 12.06], [-9.38, -5.74, 12.11], [-10.04, 1.02, 12.13], [-6.45, -3.64, 12.58], [-7.95, -1.1, 12.59], [-7.98, -3.83, 13.49], [-5.44, -2.41, 13.49], [-6.41, -0.89, 13.49], [-11.86, 1.49, 13.49], [-8.83, -2.33, 13.49], [-10.78, 0.56, 13.49], [-8.72, -5.23, 13.49], [-7.95, -1.1, 14.39], [-6.45, -3.64, 14.4], [-10.04, 1.02, 14.85], [-9.38, -5.74, 14.86], [-6.44, -1.91, 14.91], [-7.94, -2.82, 14.92], [-13.59, 0.19, 15.37], [-10.05, 2.73, 15.38], [-5.04, -0.0, 16.28], [-12.59, 1.42, 16.28], [-9.34, -4.73, 16.28], [-9.76, -2.35, 16.28], [-10.94, 1.51, 16.28], [-8.67, -3.28, 16.28], [-5.78, -1.4, 16.28], [-10.05, 2.73, 17.18], [-13.59, 0.19, 17.19], [-7.94, -2.82, 17.64], [-6.44, -1.91, 17.66], [-9.38, -5.74, 17.7], [-10.04, 1.02, 17.72], [-6.45, -3.64, 18.17], [-7.95, -1.1, 18.18], [-7.99, -3.81, 19.08], [-5.45, -2.4, 19.13], [-6.41, -0.9, 19.12], [-11.88, 1.49, 19.01], [-8.84, -2.32, 19.09], [-10.8, 0.55, 19.03], [-8.71, -5.21, 19.06], [-7.95, -1.1, 19.98], [-6.48, -3.6, 19.98], [-10.08, 1.02, 20.36], [-9.36, -5.75, 20.4], [-6.45, -1.89, 20.64], [-7.97, -2.8, 20.56], [-13.58, 0.16, 20.91], [-10.11, 2.78, 20.89], [-5.12, 0.03, 21.97], [-12.56, 1.4, 21.78], [-9.31, -4.74, 21.84], [-9.8, -2.37, 22.4], [-10.95, 1.49, 21.7], [-8.68, -3.28, 21.89], [-5.82, -1.4, 22.08], [-10.13, 2.7, 22.68], [-13.59, 0.19, 22.71], [-9.16, -5.76, 23.3], [-10.16, 1.1, 23.1], [-1.63, 2.51, 34.4], [-3.41, 0.59, 34.39], [-1.52, 0.59, 32.56], [-3.52, 2.51, 32.52], [-1.63, 2.51, 30.54], [-3.41, 0.59, 30.53], [-1.51, 0.6, 28.53], [-3.53, 2.53, 28.58], [-1.63, 2.51, 26.65], [-3.48, 0.57, 26.62], [-1.66, 0.65, 24.74], [-3.49, 2.62, 24.91], [-5.41, 2.51, 34.4], [-7.19, 0.59, 34.39], [-5.3, 0.59, 32.56], [-7.3, 2.51, 32.52], [-5.41, 2.51, 30.54], [-7.19, 0.59, 30.53], [-5.31, 0.6, 28.6], [-7.3, 2.51, 28.56], [-5.41, 2.51, 26.61], [-7.13, 0.54, 26.59], [-5.15, 0.59, 24.43], [-7.25, 2.46, 24.74], [-5.62, 6.34, 34.4], [-7.4, 4.43, 34.39], [-5.52, 4.42, 32.56], [-3.3, -1.32, 32.52], [-5.62, 6.34, 30.54], [-7.41, 4.43, 30.53], [-5.51, 4.43, 28.56], [-3.32, -1.33, 28.52], [-5.62, 6.37, 26.47], [-7.42, 4.46, 26.52], [-5.49, 4.49, 24.51], [-3.31, -1.42, 24.36], [-8.97, -1.32, 34.4], [-10.75, -3.24, 34.39], [-8.87, -3.24, 32.56], [-10.87, -1.32, 32.52], [-8.97, -1.32, 30.54], [-10.76, -3.24, 30.53], [-8.86, -3.29, 28.56], [-10.86, -1.32, 28.55], [-8.94, -1.47, 26.5], [-10.76, -3.28, 26.71], [-8.38, -3.32, 24.0], [-10.69, -2.14, 24.3], [-9.19, 2.51, 34.4], [-10.97, 0.59, 34.39], [-9.08, 0.59, 32.56], [-11.08, 2.51, 32.52], [-9.19, 2.51, 30.54], [-10.97, 0.59, 30.53], [-9.04, 0.54, 28.54], [-11.07, 2.53, 28.57], [-9.21, 2.51, 26.58], [-10.99, 0.59, 26.71], [-9.08, 0.45, 24.93], [-11.16, 2.36, 24.63], [-5.19, -1.32, 34.4], [-6.97, -3.24, 34.39], [-5.09, -3.24, 32.56], [-7.08, -1.32, 32.52], [-5.19, -1.32, 30.54], [-6.98, -3.24, 30.53], [-5.08, -3.24, 28.56], [-7.05, -1.37, 28.5], [-5.22, -1.33, 26.33], [-6.95, -3.28, 26.52], [-5.07, -3.37, 24.63], [-7.15, -1.13, 24.14], [-12.75, -1.32, 34.4], [-3.62, 4.43, 34.39], [-12.65, -3.24, 32.56], [-3.73, 6.34, 32.52], [-12.76, -1.32, 30.54], [-3.63, 4.43, 30.53], [-12.64, -3.23, 28.57], [-3.76, 6.38, 28.55], [-12.73, -1.32, 26.57], [-3.67, 4.55, 26.59], [-12.97, -3.2, 23.92], [-14.53, -1.12, 24.52], [-8.76, -5.16, 34.4], [-10.54, -7.07, 34.39], [-12.86, 0.59, 32.56], [-10.65, -5.16, 32.52], [-8.76, -5.16, 30.54], [-10.54, -7.07, 30.53], [-12.89, 0.61, 28.57], [-10.66, -5.15, 28.62], [-8.78, -5.14, 26.63], [-10.56, -7.0, 26.56], [-12.07, -0.09, 24.41], [-10.73, -4.99, 24.68]], "largest_force_eV_per_A": 0.045}, "notes_on_the_results": {"warnings": ["Alone, the slab of B₄C has states deep in its gap, as a face that isn't fully reconstructed does. Its bare levels, the dipole and the work may therefore be far from a real surface's, and so may the line-up where the crystals hardly bond.", "The joined cell has rearranged, moving an atom of B in B₄C by 1.8 Å, and another search could end elsewhere.", "The crystals have begun to react or mix, and the values include that. These atoms have lost at least half of their shortest bonds to their own crystal, and are bonded to the other: 1 B of B₄C (from B to Ir).", "Alone, the slab of B₄C has rearranged, moving an atom of B by 1.9 Å. Its bare levels are that slab's, and the work is measured against it.", "The method joins the film to the table's slab again only where under 0.5 J/m² of work is left, so this joined cell is the search's own, and may not be the lowest. A lower one would have a higher work, and could have another line-up and dipole.", "The comparison with measurements had each search's own bare slabs and joined cell, so it doesn't test a work that is found this way."]}, "run_times": ["structure search with the learned potential PET-MAD and D3 (366 atoms): 2,322 s on 16 vCPUs (AMD EPYC).", "r²SCAN+rVV10 potentials and edges of a bulk crystal in our DFT code (15 atoms): 5 s on 16 vCPUs (AMD EPYC).", "HSE06 band edges of a bulk crystal in our DFT code (15 atoms): 6 s on 16 vCPUs (AMD EPYC).", "r²SCAN+rVV10 relaxation of a slab in our DFT code, 9 runs (96 to 366 atoms): 129 to 4,174 s each on 16 vCPUs (AMD EPYC, Intel Xeon).", "r²SCAN+rVV10 single point of a slab in our DFT code, 3 runs (366 atoms): 629 to 694 s each on 60 vCPUs (AMD EPYC, Intel Xeon).", "r²SCAN+rVV10 single point of a slab in our DFT code, 4 runs (96 to 270 atoms): 70 to 196 s each on 16 vCPUs (AMD EPYC).", "r²SCAN+rVV10 single point of the table's slab in our DFT code (270 atoms): 160 s on 16 vCPUs (AMD EPYC).", "HSE06 band edges of B₄C, at listed points and over the zone, in our DFT code (15 atoms): 14 s on 16 vCPUs (AMD EPYC)."]}